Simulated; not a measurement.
{"formula": "Y2Pd4InSn3", "space_group": "P-4m2", "property": "plasma frequency and Fermi velocity", "method": {"name": "r²SCAN", "program": "The DFT code and BoltzTraP2 26.3.1", "known_error": "In our tests on 28 metals, its plasma frequencies missed the measured ones by 13% in the median and were mostly too high, most of all in the magnets Fe and FeSn, at 1.7 and 2.6 times the measured."}, "notes": ["BoltzTraP2 interpolated the bands from 1560 irreducible k-points. The sums over the Fermi surface are at 300 K, without spin–orbit coupling. The plasma frequency is Drude's, unscreened. All electrons are taken to have one mean free path λ, which isn't calculated. Correlations that make electrons heavier are left out."], "values": {"plasma_frequency_eV": 4.96, "rms_fermi_velocity_1e5_m_per_s": 6.47, "resistivity_times_mean_free_path_1e-16_ohm_m2": 13.5, "lowest_plasma_frequency_eV": 4.6, "highest_plasma_frequency_eV": 5.12, "resistivity_times_mean_free_path_along_best_axis_1e-16_ohm_m2": 12.4, "resistivity_times_mean_free_path_along_worst_axis_1e-16_ohm_m2": 16.4}, "structure": {"cell": {"a": 4.404, "c": 11.085}, "sites": [["Y", "2g", 0, 0.5, 0.2441], ["Pd", "1a", 0, 0, 0], ["Pd", "1b", 0.5, 0.5, 0], ["Pd", "2g", 0, 0.5, 0.6392], ["In", "1c", 0.5, 0.5, 0.5], ["Sn", "1d", 0, 0, 0.5], ["Sn", "2g", 0, 0.5, 0.8691]], "relaxed_in": "r²SCAN", "starting_structure": "a guess, made by putting other elements into a known structure and scaling its cell"}, "ground_state": {"method": "r²SCAN", "program": "dft", "energy_above_hull_meV_per_atom": 69, "magnetic_order": "none"}, "notes_on_the_results": {"notes": ["The plasma frequency is 5.12 eV in the ab plane and 4.60 along c, with a root mean square of 4.96. On their own k-mesh, these sums have 0.48 states per eV and atom at the Fermi level.", "The resistivity times λ is 12.4 × 10⁻¹⁶ Ω m² in the ab plane and 16.4 along c, with a harmonic mean of 13.5."]}, "run_times": {"this_property": ["r²SCAN single point with band energies (10 atoms, 200 k-points, bands at 50 k-points): 30 s on 4 vCPUs (AMD EPYC).", "r²SCAN single point with band energies, 9 runs (10 atoms, 200 k-points): from 12 s (bands at 105 k-points) to 50 s (bands at 594 k-points) on 16 vCPUs (AMD EPYC), summing to 4.9 min.", "BoltzTraP2, band interpolation and Boltzmann transport, 5 runs (10 atoms): from 5 s (7 bands, 50 irreducible k-points) to 19 s (7 bands, 1,560 irreducible k-points) on 4 vCPUs (AMD EPYC), summing to 43 s.", "Together these used 83 vCPU-minutes."]}}